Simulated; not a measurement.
{"formula": "Hf10AgSb5", "space_group": "I422", "property": "plasma frequency and Fermi velocity", "method": {"name": "r²SCAN", "program": "The DFT code and BoltzTraP2 26.3.1", "known_error": "In our tests on 28 metals, its plasma frequencies missed the measured ones by 13% in the median and were mostly too high, most of all in the magnets Fe and FeSn, at 1.7 and 2.6 times the measured."}, "notes": ["BoltzTraP2 interpolated the bands from 430 irreducible k-points. The sums over the Fermi surface are at 300 K, without spin–orbit coupling. The plasma frequency is Drude's, unscreened. All electrons are taken to have one mean free path λ, which isn't calculated. Correlations that make electrons heavier are left out."], "structure": {"cell": {"a": 11.017, "c": 5.591}, "sites": [["Hf", "4c", 0, 0.5, 0], ["Hf", "16k", 0.076, 0.2222, 0.249], ["Ag", "2a", 0, 0, 0], ["Sb", "2b", 0, 0, 0.5], ["Sb", "8j", 0.1647, 0.6647, 0.25]], "relaxed_in": "r²SCAN", "starting_structure": "a guess, made by putting other elements into another crystal's structure, and relaxing or resizing it with learned potentials"}, "values": {"plasma_frequency_eV": 2.44, "rms_fermi_velocity_1e5_m_per_s": 3.17, "resistivity_times_mean_free_path_1e-16_ohm_m2": 28.9, "lowest_plasma_frequency_eV": 1.59, "highest_plasma_frequency_eV": 3.57, "resistivity_times_mean_free_path_along_best_axis_1e-16_ohm_m2": 14.7, "resistivity_times_mean_free_path_along_worst_axis_1e-16_ohm_m2": 56.4}, "ground_state": {"method": "r²SCAN", "program": "dft", "energy_above_hull_meV_per_atom": 0, "magnetic_order": "none"}, "notes_on_the_results": {"notes": ["The plasma frequency is 1.59 eV in the ab plane and 3.57 along c, with a root mean square of 2.44. On their own k-mesh, these sums have 0.48 states per eV and atom at the Fermi level.", "The resistivity times λ is 56.4 × 10⁻¹⁶ Ω m² in the ab plane and 14.7 along c, with a harmonic mean of 28.9."]}, "run_times": {"this_property": ["r²SCAN single point with band energies, 7 runs (16 atoms, 160 k-points): from 33 s (bands at 78 k-points) to 3.5 min (bands at 320 k-points) on 16 vCPUs, summing to 15 min.", "BoltzTraP2, band interpolation and Boltzmann transport, 4 runs (16 atoms): from 2 s (8 bands, 42 irreducible k-points) to 3 s (9 bands, 430 irreducible k-points) on 4 vCPUs (AMD EPYC), summing to 9 s.", "Together these used 3.9 vCPU-hours."]}}